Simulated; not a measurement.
{"formula": "Ag2AlTe3", "space_group": "Cc", "property": "phonon spectrum", "method": {"name": "harmonic phonons by finite displacements in r²SCAN+rVV10", "program": "The DFT code for the forces and phonopy 4.13 for the interpolation, with our own scripts for the force constants and sums", "known_error": "In our tests on crystals that r²SCAN makes metals without moments, the entropy at 298 K was typically 2% from the measured one and at worst 13% too low (13 crystals), the highest optical frequency at Γ, without any longitudinal shift, typically 4% and at worst 14% (14), and the zone's boundary wasn't tested."}, "notes": ["The force constants are from frozen waves at 6 distinct wavevectors, on a superlattice that is at least 15 Å across. The softest waves were calculated again with more k-points.", "The electrons are smeared by 0.15 eV, which weakens any anomaly that comes from the Fermi surface.", "The sums over the modes are given whether or not the crystal survives to each temperature, and leave out anharmonicity, thermal expansion and the electrons' part.", "The k-points can move a metal's low modes far: in our tests a denser mesh raised one by half in one metal, and made a large imaginary one real in another.", "An instability that the Fermi surface causes between the calculated wavevectors could be missed, as could a weak one to a uniform strain.", "The Debye temperature is that of a Debye spectrum with the same mean frequency, and can lie far from the usual one, which rests on the sound waves.", "The dispersion's lines are in the reciprocal axes of the conventional cell, and run from Γ up to the wave that doubles the primitive cell. A point with * is interpolated, which is least sure for the lowest branches, and can make a real mode imaginary.", "Wavevectors q are in the reciprocal axes of the conventional cell. After ≡ comes the shortest equivalent one.", "The values leave out spin–orbit coupling."], "values": {"has_imaginary_modes": false, "highest_frequency_cm-1": 316, "optical_frequencies_at_gamma_cm-1": [27, 29, 33, 34, 45, 46, 53, 55, 59, 70, 106, 111, 111, 113, 119, 125, 127, 135, 138, 139, 142, 143, 146, 148, 149, 152, 154, 273, 281, 298, 299, 312, 314], "frequencies_at_zone_boundary_cm-1": {"q = (1/2, 1/2, 0)": [21, 26, 30, 31, 33, 37, 42, 43, 48, 55, 63, 67, 77, 82, 104, 108, 110, 116, 129, 131, 135, 137, 139, 141, 145, 145, 146, 148, 151, 154, 273, 285, 296, 299, 310, 312], "q = (0, 0, 1/2)": [21, 21, 23, 23, 36, 36, 45, 45, 53, 53, 59, 59, 80, 80, 108, 108, 118, 118, 125, 125, 135, 135, 140, 140, 145, 145, 147, 147, 152, 152, 276, 276, 298, 298, 312, 312], "q = (1, 0, 0) ≡ (0, 1, 0)": [22, 25, 29, 30, 32, 33, 33, 41, 42, 50, 63, 68, 77, 79, 103, 108, 115, 124, 129, 130, 136, 138, 141, 142, 143, 144, 146, 148, 149, 155, 273, 286, 295, 300, 309, 316], "q = (1/2, 1/2, 1/2)": [26, 29, 30, 31, 32, 35, 38, 43, 44, 45, 56, 59, 87, 91, 100, 103, 111, 122, 128, 132, 135, 138, 140, 141, 143, 145, 146, 148, 150, 151, 277, 278, 296, 300, 311, 314], "q = (1, 0, 1/2) ≡ (0, 1, 1/2)": [29, 29, 32, 32, 36, 36, 42, 42, 49, 49, 60, 60, 95, 95, 98, 98, 109, 109, 127, 127, 138, 138, 141, 141, 144, 144, 148, 148, 151, 151, 278, 278, 298, 298, 313, 313]}, "dispersion_cm-1": {"(ζ, 0, 0)": {"ζ = 0": [0, 0, 0, 27, 29, 33, 34, 45, 46, 53, 55, 59, 70, 106, 111, 111, 113, 119, 125, 127, 135, 138, 139, 142, 143, 146, 148, 149, 152, 154, 273, 281, 298, 299, 312, 314], "ζ = 1/2*": [21, 27, 27, 33, 34, 35, 40, 43, 45, 56, 64, 67, 75, 94, 96, 107, 113, 115, 128, 131, 136, 137, 140, 142, 143, 144, 146, 148, 152, 154, 273, 285, 296, 299, 311, 312], "ζ = 1": [22, 25, 29, 30, 32, 33, 33, 41, 42, 50, 63, 68, 77, 79, 103, 108, 115, 124, 129, 130, 136, 138, 141, 142, 143, 144, 146, 148, 149, 155, 273, 286, 295, 300, 309, 316]}, "(0, ζ, 0)": {"ζ = 0": [0, 0, 0, 27, 29, 33, 34, 45, 46, 53, 55, 59, 70, 106, 111, 111, 113, 119, 125, 127, 135, 138, 139, 142, 143, 146, 148, 149, 152, 154, 273, 281, 298, 299, 312, 314], "ζ = 1/2*": [12, 19, 29, 30, 35, 37, 40, 41, 43, 49, 54, 57, 69, 99, 105, 109, 119, 121, 126, 127, 136, 138, 141, 142, 144, 146, 146, 149, 150, 155, 273, 284, 296, 300, 310, 315], "ζ = 1": [22, 25, 29, 30, 32, 33, 33, 41, 42, 50, 63, 68, 77, 79, 103, 108, 115, 124, 129, 130, 136, 138, 141, 142, 143, 144, 146, 148, 149, 155, 273, 286, 295, 300, 309, 316]}, "(0, 0, ζ)": {"ζ = 0": [0, 0, 0, 27, 29, 33, 34, 45, 46, 53, 55, 59, 70, 106, 111, 111, 113, 119, 125, 127, 135, 138, 139, 142, 143, 146, 148, 149, 152, 154, 273, 281, 298, 299, 312, 314], "ζ = 1/4*": [12, 13, 26, 27, 35, 35, 36, 47, 49, 54, 55, 58, 67, 100, 109, 110, 116, 118, 125, 126, 135, 136, 140, 141, 144, 146, 147, 149, 152, 153, 274, 279, 298, 299, 312, 313], "ζ = 1/2": [21, 21, 23, 23, 36, 36, 45, 45, 53, 53, 59, 59, 80, 80, 108, 108, 118, 118, 125, 125, 135, 135, 140, 140, 145, 145, 147, 147, 152, 152, 276, 276, 298, 298, 312, 312]}}, "density_of_states": {"bin_width_cm-1": 20, "percent_of_modes": [1, 17, 13, 4, 4, 10, 13, 21, 0, 0, 0, 0, 0, 4, 7, 6]}, "mean_frequency_cm-1": 127, "mean_frequency_by_element_cm-1": {"Ag": 89, "Al": 268, "Te": 105}, "debye_temperature_of_the_mean_frequency_K": 243, "widest_gap_cm-1": 118, "branch_groups": [{"branches": 30, "range_cm-1": [0, 155], "kinetic_energy_percent": {"Te": 57, "Ag": 40}}, {"branches": 2, "range_cm-1": [273, 286], "kinetic_energy_percent": {"Al": 85, "Te": 15}}, {"branches": 2, "range_cm-1": [295, 300], "kinetic_energy_percent": {"Al": 89, "Te": 11}}, {"branches": 2, "range_cm-1": [309, 316], "kinetic_energy_percent": {"Al": 88, "Te": 12}}], "zero_point_energy_meV_per_atom": 23.6, "vibrational_free_energy_meV_per_atom": {"50 K": 21, "100 K": 13, "200 K": -16, "298 K": -57, "600 K": -225, "1000 K": -508}, "vibrational_entropy_J_per_K_mol_atoms": {"50 K": 9.9, "100 K": 20.6, "200 K": 35.1, "298 K": 44.4, "600 K": 61.4, "1000 K": 74.1}, "isochoric_heat_capacity_J_per_K_mol_atoms": {"50 K": 12.1, "100 K": 18.6, "200 K": 22.7, "298 K": 23.9, "600 K": 24.7, "1000 K": 24.8}, "isochoric_specific_heat_at_298_K_J_per_g_K": 0.229, "mean_on_site_force_constant_N_per_m": {"Ag": 65, "Al": 123, "Te": 110}, "rms_displacement_along_one_axis_at_298_K_Å": {"Ag": 0.173, "Al": 0.141, "Te": 0.145}, "rms_displacement_along_one_axis_at_0_K_Å": {"Ag": 0.052, "Al": 0.058, "Te": 0.044}, "rms_displacement_by_axis_at_298_K_Å": {"Ag": {"a": 0.178, "b": 0.169, "c": 0.175}, "Al": {"a": 0.142, "b": 0.14, "c": 0.141}, "Te": {"a": 0.144, "b": 0.143, "c": 0.147}}}, "structure": {"cell": {"a": 7.649, "b": 13.387, "c": 7.51, "beta": 108.82}, "sites": [["Ag", "4a", 0, 0.0844, 0], ["Ag", "4a", 0.0059, 0.2542, 0.4993], ["Al", "4a", 0.015, 0.4184, 0.0093], ["Te", "4a", 0.3845, 0.0768, 0.1361], ["Te", "4a", 0.3842, 0.2425, 0.6159], ["Te", "4a", 0.3739, 0.4146, 0.1174]], "relaxed_in": "r²SCAN+rVV10", "starting_structure": "a guess, made by putting other elements into a known structure and scaling its cell"}, "ground_state": {"method": "r²SCAN+rVV10", "program": "dft", "energy_above_hull_meV_per_atom": 61, "magnetic_order": "none"}, "notes_on_the_results": {"notes": ["The zone's boundary is listed only where a wave doubles the cell. The softest mode there has 60% of its kinetic energy on Te and 35% on Ag, and moves the atoms mostly along c. Ag moves furthest."]}, "run_times": {"this_property": ["r²SCAN+rVV10 single point, 218 runs: from 31 s (12 atoms, 192 k-points) to 10 min (24 atoms, 252 k-points) on 16 vCPUs (Intel Xeon), summing to 8.5 h.", "phonopy, phonon spectrum and thermal properties from given force constants (12 atoms): 2 s on 4 vCPUs (Intel Xeon).", "phonopy, phonon density of states from given force constants (12 atoms): 1 s on 4 vCPUs (Intel Xeon).", "phonopy, phonon dispersion from given force constants (12 atoms): 1 s on 4 vCPUs (Intel Xeon).", "Together these used 136 vCPU-hours."]}}